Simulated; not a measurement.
{"formula": "Ti3CuAl2C", "space_group": "Fd-3m", "property": "plasma frequency and Fermi velocity", "method": {"name": "r²SCAN", "program": "The DFT code and BoltzTraP2 26.3.1", "known_error": "In our tests on 28 metals, its plasma frequencies missed the measured ones by 13% in the median and were mostly too high, most of all in the magnets Fe and FeSn, at 1.7 and 2.6 times the measured."}, "notes": ["BoltzTraP2 interpolated the bands from 145 irreducible k-points. The sums over the Fermi surface are at 300 K, without spin–orbit coupling. The plasma frequency is Drude's, unscreened. All electrons are taken to have one mean free path λ, which isn't calculated. Correlations that make electrons heavier are left out."], "values": {"plasma_frequency_eV": 1.37, "rms_fermi_velocity_1e5_m_per_s": 1.55, "resistivity_times_mean_free_path_1e-16_ohm_m2": 43.5}, "structure": {"origin_choice": 2, "cell": {"a": 11.492}, "sites": [["Ti", "48f", 0.4403, 0.125, 0.125], ["Cu", "16c", 0, 0, 0], ["Al", "32e", 0.2083, 0.2083, 0.2083], ["C", "16d", 0.5, 0.5, 0.5]], "relaxed_in": "r²SCAN", "starting_structure": "a guess, made by putting other elements into another crystal's structure, and relaxing or resizing it with learned potentials"}, "ground_state": {"method": "r²SCAN", "program": "dft", "energy_above_hull_meV_per_atom": 0, "magnetic_order": "none"}, "notes_on_the_results": {"notes": ["On their own k-mesh, these sums have 0.41 states per eV and atom at the Fermi level."]}, "run_times": {"this_property": ["r²SCAN single point with band energies, 7 runs (28 atoms, 5×5×5 k-mesh): from 9 s (bands at 16 k-points) to 93 s (bands at 320 k-points) on 16 vCPUs, summing to 3.7 min.", "BoltzTraP2, band interpolation and Boltzmann transport, 4 runs (28 atoms): from 3 s (12 bands, 29 irreducible k-points) to 6 s (11 bands, 16 irreducible k-points) on 4 vCPUs, summing to 16 s.", "Together these used 60 vCPU-minutes."]}}